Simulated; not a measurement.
{"material": "Immm Na₂PtO₂(001) on Fm-3m CrN(100)", "family": "junctions of semiconductors and insulators", "design": {"substrate": "CrN", "film": "Na2PtO2", "fit": 1}, "method": "One abrupt interface between two stoichiometric slabs in vacuum, at 0 K, with the film strained to the substrate. Indices are on the axes of each space group's standard setting. Each crystal was relaxed beforehand in r²SCAN+rVV10 in VASP. The learned potential PET-MAD ranked its faces and endings, and with D3 chose the arrangement, and but for magnetic metals and some other magnets set the film's thinning and inner displacements and each slab's far face, which DFT holds as they are. r²SCAN+rVV10 in our DFT code (PAW, 480 eV, dipole correction) relaxed up to 6 Å on each side of the interface, and the same atoms of each slab alone, for up to three pairs of endings. The values are those of the pair with the highest work of separation less the cost of its two cuts, which is the potential's less what the bare slabs gain in DFT. Band edges are those of the unstrained bulk crystals in HSE06, plus any spin–orbit shift from r²SCAN in VASP, lined up by the atoms' potentials in each slab's middle, and followed to the interface along any field there.", "check_against_measurements": {"summary": "The valence offsets were compared with published measurements on 103 pairs, whatever face was measured, and the conduction offsets on 40, many of them derived from measured gaps. They were 0.91 and 0.93 eV off (root mean square). Half of the valence offsets were within 0.38 eV, but 19 missed by over 1 eV, and the worst by 3.9 eV. Sorted afterwards, those with a face that is said to be made neutral by a partly filled plane, or with a warning of a field, did no better than predicting no change, and those with a gap of over 6 eV were about 1.2 eV off. The work and the dipole are unchecked. About a fifth of the library was added after this comparison: most of its magnets, ordered alloys and semimetals, every crystal of over 24 atoms, and those with Pr, Nd or a noble gas.", "properties": {"valence offset": {"bar": "missed, with a mean error in a change of 0.92 eV, against a bar of 0.35 and 1.76 for predicting no change", "least_change_taken_as_resolved": "0.95 eV"}, "conduction offset": {"bar": "missed, with a mean error in a change of 0.70 eV, against a bar of 0.35 and 1.42 for predicting no change", "least_change_taken_as_resolved": "0.95 eV"}}}, "known_limit": "Our DFT code often warns that a k-mesh, which is shifted off Γ, lacks the crystal's symmetry. For 107 bulk crystals with that warning, the HSE06 gaps were within 0.1 eV of VASP's. Its effect on the slabs is untested.", "warnings": ["Real CrN has another antiferromagnetic order than this one.", "HSE06 can miss a magnet's gap by over 1 eV. It makes those of iron(III)'s and chromium(III)'s oxides too wide, and those of manganese(II)'s compounds too narrow.", "Nothing tests how far the two crystals would react in time, or whether this interface could be grown. Other faces, endings or oxygen contents can give very different values."], "caution": "Some of these results are doubtful; see the notes after them.", "substrate": {"formula": "CrN", "space_group": "Fm-3m", "lattice_lengths_A": [4.15, 4.15, 4.15], "face": "(100)", "cells_in_the_ending": 1, "outer_planes_before_relaxing": "Cr₂N₂, Cr₂N₂ at 2.1 Å", "on_the_relaxed_bare_face": "each element's outermost atom lies at a depth of 0.0 Å for N and 0.1 Å for Cr", "space_group_note": "The group is that without the spins. The cell was relaxed in a magnetic order of lower symmetry.", "hse06_gap_eV": 1.62, "r2scan_rvv10_gap_without_spin_orbit_coupling_eV": 0.29, "spin_orbit_coupling_included": false, "bare_ionisation_energy_eV": 4.91, "bare_electron_affinity_eV": 3.29}, "film": {"formula": "Na2PtO2", "space_group": "Immm", "lattice_lengths_A": [3.136, 4.539, 9.351], "face": "(001)", "cells_in_the_ending": 1, "outer_planes_before_relaxing": "Na, O at 0.3 Å, Pt at 1.6 Å, O at 3.0 Å", "on_the_relaxed_bare_face": "each element's outermost atom lies at a depth of 0.0 Å for Na, 0.4 Å for O and 1.8 Å for Pt", "note": "The lattice lengths are the unstrained crystal's, and the bare levels the strained film's.", "hse06_gap_eV": 3.19, "r2scan_rvv10_gap_without_spin_orbit_coupling_eV": 1.97, "spin_orbit_coupling_included": true, "bare_ionisation_energy_eV": 3.27, "bare_electron_affinity_eV": 0.08}, "fit": "4 cells of Na₂PtO₂(001) on 3 of CrN(100), with [100] along [011], in 51.6 Å² and 212 atoms; the film is strained by −4.7% and −4.8% in the plane and +4.5% along its normal", "values": {"valence_offset_eV": -0.54, "conduction_offset_eV": 1.03, "work_of_separation_J_per_m2": 1.01, "shortest_distance_across_A": 2.14, "interface_dipole_eV": -2.18, "alignment": "straddling (type I), with the lower conduction edge in CrN and the higher valence edge in CrN"}, "standard_errors": {}, "definitions": {"valence_offset_eV": "The film's valence edge less the substrate's.", "conduction_offset_eV": "The film's conduction edge less the substrate's.", "work_of_separation_J_per_m2": "The energy to part the interface into two relaxed slabs, with the film still strained.", "shortest_distance_across_A": "The shortest distance between an atom of the substrate and one of the film.", "interface_dipole_eV": "How far joining raises the film's levels against the substrate's, from where a common vacuum level puts them."}, "search": ["the learned potential PET-MAD, with D3's dispersion, relaxed 32 placings, and has a work of separation of 0.88 J/m² for this one", "CrN ends, before relaxing and in one cell of its face, in Cr₂N₂, Cr₂N₂ at 2.1 Å", "Na₂PtO₂ ends, before relaxing and in one cell of its face, in Na, O at 0.3 Å, Pt at 1.6 Å, O at 3.0 Å", "the potential has no spin, and was given Al in place of Cr", "in the search, magnetic CrN kept its bulk's structure throughout"], "other_endings": [], "bonding": "shortest distance across 2.14 Å (O–Cr, the film's atom first); contacts within 1.17 times their covalent radii and 0.7 Å of both atoms' shortest: O–Cr 3.9 per nm² at 2.14 Å, Na–N 7.7 per nm² at 2.23–2.43 Å, Na–Cr 7.7 per nm² at 2.91 Å", "magnetism": ["bulk CrN is antiferromagnetic, with 2.8 µB on Cr, which came lowest from 3 collinear starts in VASP's r²SCAN before it was relaxed, by 23 meV for each magnetic atom; longer and non-collinear orders weren't tried, and the real crystal's may differ", "in our DFT code's spheres, which differ from VASP's, its magnetic atoms nearest the interface have 2.2 to 2.4 µB on Cr, against 2.3 µB on Cr at the bare face; inside the slab they have 2.3 to 2.4 µB on Cr", "CrN's cells are counted as magnetic ones, and its slab's moments needn't cancel", "with spins started as in the bulk, the joined cell has 0.0 µB, and its parts 0.0"], "moments_of_the_structures_atoms_bohr_magnetons": [2.42, -0.0, -2.42, 0.0, 2.35, 0.04, -2.35, -0.04, 2.37, -0.0, -2.37, 0.0, 2.37, -0.0, -2.36, 0.0, 2.37, 0.0, -2.37, -0.0, 2.36, 0.0, -2.36, -0.0, 2.36, -0.0, -2.37, -0.0, 2.34, -0.0, -2.35, -0.0, 2.36, 0.0, -2.36, -0.0, 2.32, -0.03, -2.28, 0.01, 2.18, 0.01, -2.4, 0.0, 2.42, -0.0, -2.42, 0.0, 2.35, 0.04, -2.35, -0.04, 2.37, -0.0, -2.37, 0.0, 2.36, -0.0, -2.37, 0.0, 2.37, 0.0, -2.37, -0.0, 2.36, 0.0, -2.36, 0.0, 2.37, -0.0, -2.37, 0.0, 2.34, 0.0, -2.34, 0.0, 2.33, 0.0, -2.36, 0.0, 2.28, -0.01, -2.31, 0.03, 2.32, -0.02, -2.18, -0.01, 2.42, -0.0, -2.42, 0.0, 2.35, 0.04, -2.35, -0.04, 2.37, -0.0, -2.37, 0.0, 2.36, -0.0, -2.36, 0.0, 2.37, 0.0, -2.37, -0.0, 2.36, -0.0, -2.36, -0.0, 2.37, 0.0, -2.36, 0.0, 2.35, 0.0, -2.34, -0.0, 2.36, -0.0, -2.33, -0.0, 2.31, -0.03, -2.32, 0.03, 2.4, -0.0, -2.32, 0.02, 0.0, 0.0, 0.0, 0.0, 0.0, -0.0, -0.0, 0.0, -0.0, 0.0, -0.0, 0.0, 0.0, 0.0, 0.0, -0.0, -0.0, 0.0, -0.0, 0.0, 0.0, 0.0, -0.0, -0.0, -0.0, 0.0, 0.0, 0.0, 0.0, -0.0, 0.0, -0.0, -0.0, -0.0, -0.0, -0.0, -0.0, -0.0, -0.0, -0.0, -0.0, -0.0, 0.0, -0.0, -0.0, -0.0, -0.0, -0.0, 0.0, -0.0, 0.0, -0.0, -0.0, -0.0, -0.0, 0.0, 0.0, -0.0, 0.0, -0.0, -0.0, -0.0, 0.0, 0.0, 0.0, -0.0, -0.0, -0.0, -0.0, 0.0, -0.0, 0.0, 0.0, 0.0, 0.0, 0.0, 0.0, 0.0, 0.0, 0.0], "structure": {"cell_A": [[2.985, 0.0, 0.0], [0.0, 17.296, 0.0], [0.0, 0.0, 56.0]], "symbols": "Cr N Cr N Cr N Cr N Cr N Cr N Cr N Cr N Cr N Cr N Cr N Cr N Cr N Cr N Cr N Cr N Cr N Cr N Cr N Cr N Cr N Cr N Cr N Cr N Cr N Cr N Cr N Cr N Cr N Cr N Cr N Cr N Cr N Cr N Cr N Cr N Cr N Cr N Cr N Cr N Cr N Cr N Cr N Cr N Cr N Cr N Cr N Cr N Cr N Cr N Cr N Cr N Cr N Cr N Cr N Cr N Cr N Cr N Cr N Cr N Cr N Cr N Cr N Cr N Cr N Cr N Na O Pt O Na Na O Pt O Na Na O Pt O Na Na O Pt O Na Na O Pt O Na Na O Pt O Na Na O Pt O Na Na O Pt O Na Na O Pt O Na Na O Pt O Na Na O Pt O Na Na O Pt O Na Na O Pt O Na Na O Pt O Na Na O Pt O Na Na O Pt O Na", "substrate_atoms": 132, "positions_from_the_learned_potential_A": [[2.99, 1.84, 7.49], [1.49, 3.28, 7.49], [2.99, 4.72, 7.49], [1.49, 0.4, 7.49], [1.49, 3.38, 9.56], [2.99, 4.83, 9.56], [1.49, 0.5, 9.56], [2.99, 1.94, 9.56], [2.99, 4.93, 11.64], [1.49, 0.61, 11.64], [2.99, 2.05, 11.64], [1.49, 3.49, 11.64], [1.49, 0.71, 13.71], [2.99, 2.15, 13.71], [1.49, 3.59, 13.71], [2.99, 5.03, 13.71], [2.99, 2.26, 15.78], [1.49, 3.7, 15.78], [2.99, 5.14, 15.78], [1.49, 0.82, 15.78], [1.49, 3.8, 17.85], [2.99, 5.24, 17.85], [1.49, 0.92, 17.85], [2.99, 2.36, 17.85], [2.99, 5.35, 19.93], [1.49, 1.02, 19.93], [2.99, 2.47, 19.93], [1.49, 3.91, 19.93], [1.49, 1.13, 22.0], [2.99, 2.57, 22.0], [1.49, 4.01, 22.0], [2.99, 5.45, 22.0], [2.99, 2.67, 24.07], [1.49, 4.12, 24.07], [2.99, 5.56, 24.07], [1.49, 1.23, 24.07], [1.49, 4.22, 26.14], [2.99, 5.66, 26.14], [1.49, 1.34, 26.14], [2.99, 2.78, 26.14], [0.0, 0.0, 28.21], [1.49, 1.44, 28.21], [0.0, 2.88, 28.21], [1.49, 4.32, 28.21], [2.99, 7.6, 7.49], [1.49, 9.05, 7.49], [2.99, 10.49, 7.49], [1.49, 6.16, 7.49], [1.49, 9.15, 9.56], [2.99, 10.59, 9.56], [1.49, 6.27, 9.56], [2.99, 7.71, 9.56], [2.99, 10.7, 11.64], [1.49, 6.37, 11.64], [2.99, 7.81, 11.64], [1.49, 9.25, 11.64], [1.49, 6.48, 13.71], [2.99, 7.92, 13.71], [1.49, 9.36, 13.71], [2.99, 10.8, 13.71], [2.99, 8.02, 15.78], [1.49, 9.46, 15.78], [2.99, 10.9, 15.78], [1.49, 6.58, 15.78], [1.49, 9.57, 17.85], [2.99, 11.01, 17.85], [1.49, 6.68, 17.85], [2.99, 8.13, 17.85], [2.99, 11.11, 19.93], [1.49, 6.79, 19.93], [2.99, 8.23, 19.93], [1.49, 9.67, 19.93], [1.49, 6.89, 22.0], [2.99, 8.34, 22.0], [1.49, 9.78, 22.0], [2.99, 11.22, 22.0], [2.99, 8.44, 24.07], [1.49, 9.88, 24.07], [2.99, 11.32, 24.07], [1.49, 7.0, 24.07], [1.49, 9.99, 26.14], [2.99, 11.43, 26.14], [1.49, 7.1, 26.14], [2.99, 8.54, 26.14], [0.0, 5.77, 28.21], [1.49, 7.21, 28.21], [0.0, 8.65, 28.21], [1.49, 10.09, 28.21], [2.99, 13.37, 7.49], [1.49, 14.81, 7.49], [2.99, 16.25, 7.49], [1.49, 11.93, 7.49], [1.49, 14.92, 9.56], [2.99, 16.36, 9.56], [1.49, 12.03, 9.56], [2.99, 13.47, 9.56], [2.99, 16.46, 11.64], [1.49, 12.14, 11.64], [2.99, 13.58, 11.64], [1.49, 15.02, 11.64], [1.49, 12.24, 13.71], [2.99, 13.68, 13.71], [1.49, 15.12, 13.71], [2.99, 16.57, 13.71], [2.99, 13.79, 15.78], [1.49, 15.23, 15.78], [2.99, 16.67, 15.78], [1.49, 12.35, 15.78], [1.49, 15.33, 17.85], [2.99, 16.77, 17.85], [1.49, 12.45, 17.85], [2.99, 13.89, 17.85], [2.99, 16.88, 19.93], [1.49, 12.55, 19.93], [2.99, 14.0, 19.93], [1.49, 15.44, 19.93], [1.49, 12.66, 22.0], [2.99, 14.1, 22.0], [1.49, 15.54, 22.0], [2.99, 16.98, 22.0], [2.99, 14.2, 24.07], [1.49, 15.65, 24.07], [2.99, 17.09, 24.07], [1.49, 12.76, 24.07], [1.49, 15.75, 26.14], [2.99, 17.19, 26.14], [1.49, 12.87, 26.14], [2.99, 14.31, 26.14], [0.0, 11.53, 28.21], [1.49, 12.97, 28.21], [0.0, 14.41, 28.21], [1.49, 15.86, 28.21], [1.49, 6.02, 48.51], [1.5, 8.18, 48.29], [0.01, 8.17, 46.91], [1.5, 8.18, 45.52], [1.49, 10.34, 45.14], [0.01, 8.18, 43.73], [0.0, 6.01, 43.37], [1.49, 6.01, 41.98], [0.0, 6.01, 40.6], [0.0, 8.18, 40.25], [1.49, 6.01, 38.83], [1.5, 8.18, 38.48], [0.0, 8.18, 37.1], [1.5, 8.21, 35.73], [1.5, 10.34, 35.24], [2.98, 8.19, 33.96], [2.98, 6.02, 33.77], [1.5, 10.6, 32.04], [0.01, 11.06, 30.74], [1.49, 8.06, 30.62], [1.49, 1.69, 48.51], [1.5, 3.86, 48.29], [0.01, 3.85, 46.91], [1.5, 3.85, 45.52], [1.49, 6.01, 45.14], [0.01, 3.85, 43.73], [0.0, 1.69, 43.37], [1.49, 1.69, 41.98], [0.0, 1.69, 40.6], [0.0, 3.85, 40.25], [1.49, 1.69, 38.83], [1.5, 3.85, 38.48], [0.0, 3.85, 37.1], [1.5, 3.82, 35.72], [1.48, 6.01, 35.49], [0.01, 3.84, 33.92], [0.0, 1.65, 33.4], [1.48, 6.1, 32.41], [2.98, 6.19, 31.0], [1.5, 4.23, 30.53], [1.49, 14.67, 48.51], [1.5, 16.83, 48.29], [0.01, 16.82, 46.91], [1.5, 16.83, 45.52], [1.49, 1.69, 45.14], [0.01, 16.82, 43.73], [0.0, 14.66, 43.37], [1.49, 14.66, 41.98], [0.0, 14.66, 40.6], [0.0, 16.82, 40.25], [1.49, 14.66, 38.83], [1.5, 16.82, 38.48], [0.0, 16.82, 37.1], [1.5, 16.86, 35.72], [1.5, 1.69, 35.23], [0.0, 16.84, 33.96], [0.0, 14.66, 33.77], [1.49, 1.95, 32.04], [0.0, 2.42, 30.73], [1.5, 16.7, 30.62], [1.49, 10.34, 48.51], [1.5, 12.5, 48.29], [0.01, 12.5, 46.91], [1.5, 12.5, 45.52], [1.49, 14.66, 45.14], [0.01, 12.5, 43.73], [0.0, 10.34, 43.37], [1.49, 10.34, 41.98], [0.0, 10.34, 40.6], [0.0, 12.5, 40.25], [1.49, 10.34, 38.83], [1.5, 12.5, 38.48], [0.0, 12.5, 37.1], [1.5, 12.47, 35.72], [1.5, 14.66, 35.49], [2.98, 12.49, 33.93], [0.01, 10.3, 33.41], [1.49, 14.75, 32.42], [0.0, 14.83, 31.01], [1.5, 12.88, 30.53]], "relaxed_positions_A": [[2.99, 1.84, 7.49], [1.49, 3.28, 7.49], [2.99, 4.72, 7.49], [1.49, 0.4, 7.49], [1.49, 3.38, 9.56], [2.99, 4.83, 9.56], [1.49, 0.5, 9.56], [2.99, 1.94, 9.56], [2.99, 4.93, 11.64], [1.49, 0.61, 11.64], [2.99, 2.05, 11.64], [1.49, 3.49, 11.64], [1.49, 0.71, 13.71], [2.99, 2.15, 13.71], [1.49, 3.59, 13.71], [2.99, 5.03, 13.71], [2.99, 2.26, 15.78], [1.49, 3.7, 15.78], [2.99, 5.14, 15.78], [1.49, 0.82, 15.78], [1.49, 3.8, 17.85], [2.99, 5.24, 17.85], [1.49, 0.92, 17.85], [2.99, 2.36, 17.85], [2.99, 5.35, 19.93], [1.49, 1.02, 19.93], [2.99, 2.47, 19.93], [1.49, 3.91, 19.93], [1.49, 1.13, 22.0], [2.99, 2.57, 22.0], [1.49, 4.01, 22.0], [2.99, 5.45, 22.0], [2.99, 2.68, 24.08], [1.49, 4.11, 24.06], [2.99, 5.54, 24.06], [1.49, 1.24, 24.05], [1.49, 4.21, 26.18], [2.99, 5.65, 26.17], [1.49, 1.37, 26.13], [2.99, 2.77, 26.18], [-0.0, 0.04, 28.0], [1.49, 1.4, 28.16], [0.0, 2.8, 28.31], [1.49, 4.33, 28.2], [2.99, 7.6, 7.49], [1.49, 9.05, 7.49], [2.99, 10.49, 7.49], [1.49, 6.16, 7.49], [1.49, 9.15, 9.56], [2.99, 10.59, 9.56], [1.49, 6.27, 9.56], [2.99, 7.71, 9.56], [2.99, 10.7, 11.64], [1.49, 6.37, 11.64], [2.99, 7.81, 11.64], [1.49, 9.25, 11.64], [1.49, 6.48, 13.71], [2.99, 7.92, 13.71], [1.49, 9.36, 13.71], [2.99, 10.8, 13.71], [2.99, 8.02, 15.78], [1.49, 9.46, 15.78], [2.99, 10.9, 15.78], [1.49, 6.58, 15.78], [1.49, 9.57, 17.85], [2.99, 11.01, 17.85], [1.49, 6.68, 17.85], [2.99, 8.13, 17.85], [2.99, 11.11, 19.93], [1.49, 6.79, 19.93], [2.99, 8.23, 19.93], [1.49, 9.67, 19.93], [1.49, 6.89, 22.0], [2.99, 8.34, 22.0], [1.49, 9.78, 22.0], [2.99, 11.22, 22.0], [2.99, 8.45, 24.04], [1.49, 9.89, 24.05], [2.99, 11.32, 24.08], [1.49, 6.99, 24.05], [1.49, 10.02, 26.13], [2.99, 11.42, 26.18], [1.49, 7.1, 26.09], [2.99, 8.52, 26.09], [-0.0, 5.83, 28.15], [1.49, 7.24, 28.16], [-0.0, 8.69, 28.0], [1.49, 10.04, 28.16], [2.99, 13.37, 7.49], [1.49, 14.81, 7.49], [2.99, 16.25, 7.49], [1.49, 11.93, 7.49], [1.49, 14.92, 9.56], [2.99, 16.36, 9.56], [1.49, 12.03, 9.56], [2.99, 13.47, 9.56], [2.99, 16.46, 11.64], [1.49, 12.14, 11.64], [2.99, 13.58, 11.64], [1.49, 15.02, 11.64], [1.49, 12.24, 13.71], [2.99, 13.68, 13.71], [1.49, 15.12, 13.71], [2.99, 16.57, 13.71], [2.99, 13.79, 15.78], [1.49, 15.23, 15.78], [2.99, 16.67, 15.78], [1.49, 12.35, 15.78], [1.49, 15.33, 17.85], [2.99, 16.77, 17.85], [1.49, 12.45, 17.85], [2.99, 13.89, 17.85], [2.99, 16.88, 19.93], [1.49, 12.55, 19.93], [2.99, 14.0, 19.93], [1.49, 15.44, 19.93], [1.49, 12.66, 22.0], [2.99, 14.1, 22.0], [1.49, 15.54, 22.0], [2.99, 16.98, 22.0], [2.99, 14.19, 24.06], [1.49, 15.64, 24.05], [2.99, 17.1, 24.04], [1.49, 12.76, 24.06], [1.49, 15.75, 26.09], [2.99, 17.17, 26.09], [1.49, 12.86, 26.18], [2.99, 14.3, 26.17], [0.0, 11.45, 28.31], [1.49, 12.98, 28.2], [0.0, 14.48, 28.15], [1.49, 15.89, 28.16], [1.49, 6.13, 48.35], [1.5, 8.29, 48.13], [0.01, 8.28, 46.76], [1.5, 8.28, 45.36], [1.49, 10.45, 44.98], [0.01, 8.28, 43.58], [0.0, 6.12, 43.21], [1.49, 6.12, 41.82], [0.0, 6.12, 40.44], [-0.0, 8.28, 40.09], [1.49, 6.12, 38.67], [1.49, 8.28, 38.32], [-0.0, 8.28, 36.94], [1.49, 8.34, 35.56], [1.5, 10.45, 35.04], [2.98, 8.32, 33.79], [2.98, 6.13, 33.69], [1.49, 10.74, 31.75], [0.0, 11.25, 30.45], [1.49, 8.11, 30.43], [1.49, 1.8, 48.35], [1.5, 3.96, 48.13], [0.01, 3.96, 46.76], [1.5, 3.96, 45.36], [1.49, 6.12, 44.98], [0.01, 3.96, 43.58], [0.0, 1.8, 43.21], [1.49, 1.8, 41.82], [0.0, 1.8, 40.44], [-0.0, 3.96, 40.09], [1.49, 1.8, 38.67], [1.49, 3.96, 38.32], [-0.0, 3.96, 36.94], [1.49, 3.92, 35.56], [1.49, 6.13, 35.38], [0.0, 3.95, 33.75], [0.0, 1.77, 33.13], [1.49, 6.23, 32.34], [2.98, 6.31, 30.93], [1.49, 4.44, 30.43], [1.49, 14.77, 48.35], [1.5, 16.94, 48.13], [0.01, 16.93, 46.76], [1.5, 16.93, 45.36], [1.49, 1.8, 44.98], [0.01, 16.93, 43.58], [0.0, 14.77, 43.21], [1.49, 14.77, 41.82], [0.0, 14.77, 40.44], [-0.0, 16.93, 40.09], [1.49, 14.77, 38.67], [1.49, 16.93, 38.32], [-0.0, 16.93, 36.94], [1.49, 16.98, 35.56], [1.49, 1.81, 35.03], [0.0, 16.96, 33.79], [0.0, 14.78, 33.69], [1.49, 2.1, 31.75], [0.0, 2.6, 30.44], [1.49, 16.75, 30.43], [1.49, 10.45, 48.35], [1.5, 12.61, 48.13], [0.01, 12.61, 46.76], [1.5, 12.61, 45.36], [1.49, 14.77, 44.98], [0.01, 12.61, 43.58], [0.0, 10.44, 43.21], [1.49, 10.45, 41.82], [0.0, 10.45, 40.44], [-0.0, 12.61, 40.09], [1.49, 10.44, 38.67], [1.49, 12.61, 38.32], [-0.0, 12.61, 36.94], [1.49, 12.57, 35.56], [1.49, 14.77, 35.38], [2.99, 12.6, 33.75], [0.0, 10.42, 33.13], [1.49, 14.87, 32.34], [0.0, 14.96, 30.93], [1.49, 13.09, 30.43]], "largest_force_eV_per_A": 0.064}, "notes_on_the_results": {"warnings": ["The joined cell has rearranged, moving an atom of Na in Na₂PtO₂ by 1.6 Å, and another search could end elsewhere.", "Alone, the slab of Na₂PtO₂ has rearranged, moving an atom of Na by 1.5 Å, much as in the joined cell. Its bare levels are that slab's, and the work is measured against it."]}, "run_times": ["structure search with the learned potential PET-MAD and D3 (212 atoms): 466 s on 16 vCPUs (AMD EPYC).", "r²SCAN+rVV10 potentials and edges of a bulk crystal in our DFT code, 2 runs (4 to 5 atoms): 5 s each on 16 vCPUs (AMD EPYC).", "HSE06 band edges of a bulk crystal in our DFT code, 2 runs (4 to 5 atoms): 7 to 26 s each on 16 vCPUs (AMD EPYC, Intel Xeon).", "r²SCAN+rVV10 relaxation of a slab in our DFT code (212 atoms): 3,278 s on 60 vCPUs (Intel Xeon).", "r²SCAN+rVV10 single point of a slab in our DFT code (212 atoms): 637 s on 60 vCPUs (Intel Xeon).", "r²SCAN+rVV10 relaxation of a slab in our DFT code, 2 runs (80 to 132 atoms): 71 to 334 s each on 16 vCPUs (AMD EPYC).", "r²SCAN+rVV10 single point of a slab in our DFT code, 2 runs (80 to 132 atoms): 44 to 96 s each on 16 vCPUs (AMD EPYC)."]}